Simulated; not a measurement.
{"series": "Reactions of PtH(CH3)2Cp in the gas: exchange at Pt–CH3", "what_changes": "the other molecule", "about": "These values are gathered from the members' own records, and the series may have further members that aren't given here. A pair of members is compared in the methods that have both. The methods disagree on it if two put it in opposite orders, each by more than any stated margin, and it's otherwise too close to tell if one is within that margin. Signs are counted likewise. A percentage is null where the mean size is within the margin. Agreement between methods doesn't show that they're right.", "quantities": [{"quantity": "the reaction's enthalpy at 298 K, in kJ/mol", "methods_and_checks": ["Single points in def2-TZVPD in PySCF, on ωB97X-D3(BJ) structures (or in a few cases ωB97X-V's) that the learned potential OrbMol-v2 proposed, with harmonic thermal terms. Each is one reaction of free molecules in the gas, which was listed by rule, and the pair may react faster in another way. Against measurements on small molecules, ωB97M-V missed three of our five marks. Its reaction enthalpies are off by 7 kJ/mol on average (8%) in 27 cases with no transition metal, which passed, and by 20 (24%) in 14 with one, which missed. Its 16 rates of abstraction are off threefold on average, which passed. Its 12 other rates are off twentyfold, and their changes between like cases by 106%, which missed. The worst are its only two of transition metals: Ti(NMe2)4 with NH3 is ten million times too slow, for no known reason, and Fe(CO)4 with H2, which changes spin, 20,000 times too fast. Its 20 activation energies are off by 7 kJ/mol (42%), which missed. In that order CCSD(T), which lacks that Ti case, is off by 6%, 16%, elevenfold, eightfold and 21%. Four more cases have no calculated rate. Nearly all the rates are of silanes and germanes, and none is of Mo, W, Ru, Rh or Ir, nor of an exchange between centres, a silylation, an addition to an oxo or a transfer of O."], "members": [{"member": "PtH(CH3)2Cp + AlH3 → PtH2(CH3)Cp + AlH2(CH3) (Cp is cyclopentadienyl, C5H5)", "note": "Its own record has doubts.", "ωB97M-V": -67.1, "PW6B95-D3(BJ)": -64.1, "PBE0-D3(BJ)": -66.3, "r²SCAN-D4": -66.6}, {"member": "PtH(CH3)2Cp + BH3 → PtH2(CH3)Cp + BH2CH3 (Cp is cyclopentadienyl, C5H5)", "note": "Its own record has doubts.", "ωB97M-V": -78.9, "PW6B95-D3(BJ)": -76.9, "PBE0-D3(BJ)": -80.5, "r²SCAN-D4": -79.2}, {"member": "PtH(CH3)2Cp + H2 → PtH2(CH3)Cp + CH4 (Cp is cyclopentadienyl, C5H5)", "note": "Its own record has doubts.", "ωB97M-V": -80.1, "PW6B95-D3(BJ)": -78.4, "PBE0-D3(BJ)": -79.6, "r²SCAN-D4": -76.0}, {"member": "PtH(CH3)2Cp + SiH4 → PtH2(CH3)Cp + SiH3CH3 (Cp is cyclopentadienyl, C5H5)", "ωB97M-V": -63.4, "PW6B95-D3(BJ)": -59.8, "PBE0-D3(BJ)": -62.8, "r²SCAN-D4": -61.2}], "agreement": {"margin": 4.0, "all methods": {"on_each_member's_sign": {"agree": 4, "disagree": 0}, "on_each_pair's_order": {"agree": 4, "disagree": 0, "too_close_to_tell": 2}}, "PW6B95-D3(BJ) against ωB97M-V": {"on_each_member's_sign": {"agree": 4, "disagree": 0}, "on_each_pair's_order": {"agree": 4, "disagree": 0, "too_close_to_tell": 2}, "mean_difference": 2.57, "mean_absolute_difference_as_percent_of_the_mean_size": 3.6, "mean_absolute_difference_in_changes_between_members_as_percent_of_their_mean_size": 10.8}, "PBE0-D3(BJ) against ωB97M-V": {"on_each_member's_sign": {"agree": 4, "disagree": 0}, "on_each_pair's_order": {"agree": 4, "disagree": 0, "too_close_to_tell": 2}, "mean_difference": 0.075, "mean_absolute_difference_as_percent_of_the_mean_size": 1.2, "mean_absolute_difference_in_changes_between_members_as_percent_of_their_mean_size": 11.8}, "r²SCAN-D4 against ωB97M-V": {"on_each_member's_sign": {"agree": 4, "disagree": 0}, "on_each_pair's_order": {"agree": 4, "disagree": 0, "too_close_to_tell": 2}, "mean_difference": 1.62, "mean_absolute_difference_as_percent_of_the_mean_size": 2.5, "mean_absolute_difference_in_changes_between_members_as_percent_of_their_mean_size": 24.1}}}, {"quantity": "the enthalpy of the fastest path's highest saddle over the free reactants at 298 K, in kJ/mol", "methods_and_checks": ["Single points in def2-TZVPD in PySCF, on ωB97X-D3(BJ) structures (or in a few cases ωB97X-V's) that the learned potential OrbMol-v2 proposed, with harmonic thermal terms. Each is one reaction of free molecules in the gas, which was listed by rule, and the pair may react faster in another way. Against measurements on small molecules, ωB97M-V missed three of our five marks. Its reaction enthalpies are off by 7 kJ/mol on average (8%) in 27 cases with no transition metal, which passed, and by 20 (24%) in 14 with one, which missed. Its 16 rates of abstraction are off threefold on average, which passed. Its 12 other rates are off twentyfold, and their changes between like cases by 106%, which missed. The worst are its only two of transition metals: Ti(NMe2)4 with NH3 is ten million times too slow, for no known reason, and Fe(CO)4 with H2, which changes spin, 20,000 times too fast. Its 20 activation energies are off by 7 kJ/mol (42%), which missed. In that order CCSD(T), which lacks that Ti case, is off by 6%, 16%, elevenfold, eightfold and 21%. Four more cases have no calculated rate. Nearly all the rates are of silanes and germanes, and none is of Mo, W, Ru, Rh or Ir, nor of an exchange between centres, a silylation, an addition to an oxo or a transfer of O."], "members": [{"member": "PtH(CH3)2Cp + AlH3 → PtH2(CH3)Cp + AlH2(CH3) (Cp is cyclopentadienyl, C5H5)", "note": "Its own record has doubts.", "ωB97M-V": 31.9, "PBE0-D3(BJ)": 21.6, "r²SCAN-D4": 18.9}, {"member": "PtH(CH3)2Cp + BH3 → PtH2(CH3)Cp + BH2CH3 (Cp is cyclopentadienyl, C5H5)", "note": "Its own record has doubts.", "ωB97M-V": 65.2, "PW6B95-D3(BJ)": 56.1, "PBE0-D3(BJ)": 49.2, "r²SCAN-D4": 45.6}, {"member": "PtH(CH3)2Cp + H2 → PtH2(CH3)Cp + CH4 (Cp is cyclopentadienyl, C5H5)", "note": "Its own record has doubts.", "ωB97M-V": 194.8, "PW6B95-D3(BJ)": 194.1, "PBE0-D3(BJ)": 172.6, "r²SCAN-D4": 165.6}, {"member": "PtH(CH3)2Cp + SiH4 → PtH2(CH3)Cp + SiH3CH3 (Cp is cyclopentadienyl, C5H5)", "ωB97M-V": 188.2, "PW6B95-D3(BJ)": 186.3, "PBE0-D3(BJ)": 166.7, "r²SCAN-D4": 164.3}], "agreement": {"margin": 4.0, "all methods": {"on_each_member's_sign": {"agree": 4, "disagree": 0}, "on_each_pair's_order": {"agree": 5, "disagree": 0, "too_close_to_tell": 1}}, "PBE0-D3(BJ) against ωB97M-V": {"on_each_member's_sign": {"agree": 4, "disagree": 0}, "on_each_pair's_order": {"agree": 6, "disagree": 0}, "mean_difference": -17.5, "mean_absolute_difference_as_percent_of_the_mean_size": 14.6, "mean_absolute_difference_in_changes_between_members_as_percent_of_their_mean_size": 6.7}, "r²SCAN-D4 against ωB97M-V": {"on_each_member's_sign": {"agree": 4, "disagree": 0}, "on_each_pair's_order": {"agree": 5, "disagree": 0, "too_close_to_tell": 1}, "mean_difference": -21.4, "mean_absolute_difference_as_percent_of_the_mean_size": 17.9, "mean_absolute_difference_in_changes_between_members_as_percent_of_their_mean_size": 8.6}, "PW6B95-D3(BJ) against ωB97M-V": {"on_each_member's_sign": {"agree": 3, "disagree": 0}, "on_each_pair's_order": {"agree": 3, "disagree": 0}, "mean_difference": -3.9, "mean_absolute_difference_as_percent_of_the_mean_size": 2.6, "mean_absolute_difference_in_changes_between_members_as_percent_of_their_mean_size": 6.5}}}]}